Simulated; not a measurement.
{"formula": "La6IrTe5", "space_group": "C2/m", "property": "plasma frequency and Fermi velocity", "method": {"name": "r²SCAN+rVV10", "program": "The DFT code and BoltzTraP2 26.3.1", "known_error": "In our tests on 28 metals, its plasma frequencies missed the measured ones by 13% in the median and were mostly too high, most of all in the magnets Fe and FeSn, at 1.7 and 2.6 times the measured."}, "notes": ["BoltzTraP2 interpolated the bands from 1233 irreducible k-points. The sums over the Fermi surface are at 300 K, without spin–orbit coupling. The plasma frequency is Drude's, unscreened. All electrons are taken to have one mean free path λ, which isn't calculated. Correlations that make electrons heavier are left out.", "These are the figures of the magnetic order that is given, and can change much with that order."], "caution": "The crystal's structure or ground state is in some doubt; see the notes after the results.", "structure": {"cell": {"a": 7.913, "b": 13.603, "c": 7.85, "beta": 109.42}, "sites": [["La", "4i", 0.2224, 0, 0.7644], ["La", "8j", 0.2257, 0.1509, 0.227], ["Ir", "2a", 0, 0, 0], ["Te", "2d", 0, 0.5, 0.5], ["Te", "4g", 0, 0.3355, 0], ["Te", "4h", 0, 0.1795, 0.5]], "relaxed_in": "r²SCAN+rVV10", "starting_structure": "a guess, made by putting other elements into another crystal's structure, and relaxing or resizing it with learned potentials"}, "values": {"plasma_frequency_eV": 1.39, "rms_fermi_velocity_1e5_m_per_s": 2.05, "resistivity_times_mean_free_path_1e-16_ohm_m2": 57.9, "lowest_plasma_frequency_eV": 1.3, "highest_plasma_frequency_eV": 1.45, "resistivity_times_mean_free_path_along_best_axis_1e-16_ohm_m2": 55.3, "resistivity_times_mean_free_path_along_worst_axis_1e-16_ohm_m2": 60.5, "spin_polarisation_of_current_percent": -10}, "ground_state": {"method": "r²SCAN+rVV10", "program": "dft", "energy_above_hull_meV_per_atom": 0, "magnetic_order": "ferromagnetic", "kind_of_order_is_decided_in_this_method": false}, "notes_on_the_results": {"notes": ["The plasma frequency is 1.45 eV at 2° from a, 1.41 along b and 1.30 at 2° from the normal to the ab plane, with a root mean square of 1.39.", "The resistivity times λ is 55.3 × 10⁻¹⁶ Ω m² normal to the bc plane, 58.2 along b and 60.5 along c, with a harmonic mean of 57.9.", "The mean plasma frequency is 0.93 eV for the majority spin and 1.03 eV for the minority spin, which add in squares. In these sums the two spins have 0.12 and 0.47 states per eV and atom, with root-mean-square velocities of 3.09 and 1.70 × 10⁵ m/s. With one relaxation time, the current's spin polarisation is 10%, in favour of the minority spin.", "The remaining notes are on the crystal's structure and ground state.", "The magnetic order is undecided, since the lowest states are too close to rank with confidence. DFT often gives a metal weak moments that the real one lacks, so this one's may not be real."]}, "run_times": {"this_property": ["r²SCAN+rVV10 single point with band energies, 8 runs (12 atoms, 294 k-points, spin-polarised): from 58 s (bands at 64 k-points) to 2.5 min (bands at 617 k-points) on 16 vCPUs (AMD EPYC), summing to 14 min.", "BoltzTraP2, band interpolation and Boltzmann transport, 4 runs (12 atoms, 12 bands): from 4 s (64 irreducible k-points) to 9 s (1,233 irreducible k-points) on 4 vCPUs (AMD EPYC), summing to 21 s.", "Together these used 3.8 vCPU-hours."]}}